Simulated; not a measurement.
{"solid": "Nb5B6", "about": "A crystal that was tested as a rival to conductors in their atomic layer deposition. It may be unstable, or no solid at these temperatures. It was relaxed from a database's structure, with no shaking. No other forms were searched, so this needn't be the lowest or the usual one.", "method": "Plane-wave PAW DFT, with no Hubbard U or spin–orbit coupling. rev-vdW-DF2 made the structures, and the other functionals are single points on those. Each energy had a search for lower electronic states, and is extrapolated to no smearing. optB88-vdW is close kin to rev-vdW-DF2, so their agreement shows little, and RPBE has no dispersion, which leaves layered and molecular crystals strained or unbound. Every functional's thermal terms come from rev-vdW-DF2's harmonic phonons (by phonopy), at a fixed volume, with no electronic, magnetic or configurational entropy. Melting, sublimation and other changes of phase are ignored.", "lab_check": "This sort of solid hasn't been checked against measurements here.", "formation_in_eV_an_atom": {"from": "solid Nb and α-boron", "static_energy": {"rev-vdW-DF2": -0.795, "r²SCAN+rVV10": -0.858, "optB88-vdW": -0.745, "RPBE": -0.791}, "agreement_on_that": "The methods agree on the sign, and range over 0.11 eV an atom, or 14% of their mean.", "enthalpy_at_298_K": {"rev-vdW-DF2": -0.805, "r²SCAN+rVV10": -0.868, "optB88-vdW": -0.754, "RPBE": -0.8}, "free_energy_at_200_°C": {"rev-vdW-DF2": -0.783, "r²SCAN+rVV10": -0.846, "optB88-vdW": -0.732, "RPBE": -0.779}, "free_energy_at_300_°C": {"rev-vdW-DF2": -0.779, "r²SCAN+rVV10": -0.842, "optB88-vdW": -0.728, "RPBE": -0.775}, "free_energy_at_400_°C": {"rev-vdW-DF2": -0.775, "r²SCAN+rVV10": -0.838, "optB88-vdW": -0.724, "RPBE": -0.771}}, "in_rev-vdW-DF2": {"space_group": "Cmmm (65)", "volume_in_Å³_an_atom": 10.79, "shortest_distances_in_Å": {"B–B": 1.807, "B–Nb": 2.373, "Nb–Nb": 2.92}, "structure": {"cell": {"a_Å": 3.151, "b_Å": 3.306, "c_Å": 11.502, "alpha": 90.0, "beta": 82.126, "gamma": 90.0}, "fractional_positions": "Nb 0.0000 0.0000 0.0000; Nb 0.6144 0.0000 0.7713; Nb 0.3856 0.0000 0.2287; Nb 0.8058 0.5000 0.3885; Nb 0.1942 0.5000 0.6115; B 0.9183 0.5000 0.1634; B 0.0817 0.5000 0.8366; B 0.7274 0.0000 0.5453; B 0.2726 0.0000 0.4547; B 0.5396 0.5000 0.9207; B 0.4604 0.5000 0.0793"}, "phonons": {"atoms_in_the_supercell": 88, "highest_in_cm⁻¹_with_no_LO–TO_splitting": 746, "zero_point_energy_in_eV_an_atom": 0.076, "entropy_at_298_K_in_J/K_a_mole_of_formula_units": 165.3}}, "run_times": ["rev-vdW-DF2 relaxation of a crystal (11 atoms): 21 s on 16 vCPUs (AMD EPYC).", "rev-vdW-DF2 single point, with a search for lower electronic states (11 atoms): 37 s on 16 vCPUs (AMD EPYC).", "r²SCAN+rVV10 single point, with a search for lower electronic states (11 atoms): 67 s on 16 vCPUs (AMD EPYC).", "optB88-vdW single point, with a search for lower electronic states (11 atoms): 43 s on 16 vCPUs (AMD EPYC).", "RPBE single point, with a search for lower electronic states (11 atoms): 34 s on 16 vCPUs (AMD EPYC).", "rev-vdW-DF2 forces for phonopy's finite displacements, in the DFT code (88 atoms): 337 s on 16 vCPUs (AMD EPYC)."]}